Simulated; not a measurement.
{"material": "amorphous Si₆₃Al₃₇ oxynitride with 10% N", "family": "silicate, aluminate and oxynitride glasses", "design": {"Al": 37, "Mg": 0, "Sr": 0, "La": 0, "Y": 0, "Sc": 0, "Ta": 0, "Ti": 0, "nitrogen": 10}, "nominal_atomic_percent": {"Si": 23.09, "Al": 13.56, "O": 57.02, "N": 6.33}, "method": "One small cell of this glass, which a learned potential quenched from the melt. r²SCAN in the DFT code relaxed the atoms without spin, in a cell whose volume the potential had set, and HSE06 was run on the result. A gap lies between a cell's highest filled and lowest empty levels at Γ, so tail and defect states count. The formation energy is from the elements' crystals and O₂ and N₂ molecules, with no correction. The quench is many orders of magnitude faster than any real melt's, and the glass has no hydrogen or pores, so a deposited film may be denser or lighter. This composition may crystallise, unmix or lose nitrogen when it is really melted.", "check_against_measurements": "None of these values has been checked against measurements.", "atoms_in_the_cell": {"Al": 11, "N": 5, "O": 45, "Si": 18}, "shows_crystalline_order": false, "formation_energy_ev_per_atom": -2.759, "r2scan_gap_ev": 3.935, "hse06_gap_ev": 4.902, "relaxation": {"converged": true, "steps": 7, "energy_change_ev": -0.102, "largest_force_left_ev_per_angstrom": 0.025}, "structure_from_the_learned_potential": {"cubic_cell_side_angstrom": 10.144, "positions_angstrom": {"Al": [[0.32, 6.643, 2.536], [4.445, 1.822, 6.196], [6.12, 9.104, 6.04], [9.528, 0.447, 1.173], [8.212, 0.216, 3.865], [1.479, 0.924, 3.045], [7.034, 5.124, 6.036], [7.295, 1.814, 6.498], [7.939, 9.463, 8.605], [1.864, 5.77, 7.356], [7.267, 6.74, 8.102]], "N": [[2.441, 2.531, 2.684], [7.369, 7.536, 2.24], [1.436, 5.278, 2.992], [5.917, 5.719, 7.37], [2.35, 9.831, 4.188]], "O": [[9.317, 1.659, 0.023], [2.113, 5.122, 5.771], [3.008, 0.968, 6.614], [3.128, 8.863, 0.278], [9.663, 0.636, 2.945], [4.492, 2.133, 4.518], [8.477, 5.652, 7.113], [8.509, 1.35, 5.232], [5.075, 2.968, 2.113], [0.746, 9.797, 6.566], [9.485, 3.638, 4.081], [0.635, 4.947, 8.256], [0.211, 3.355, 1.605], [7.13, 0.093, 2.494], [6.539, 4.992, 1.321], [1.512, 7.438, 7.441], [8.431, 3.695, 8.788], [6.735, 2.442, 0.102], [5.697, 8.793, 0.566], [2.473, 4.435, 0.638], [7.799, 1.127, 8.15], [4.563, 3.218, 7.23], [7.704, 6.663, 9.81], [9.739, 3.193, 6.648], [4.201, 8.464, 2.64], [7.778, 3.055, 2.338], [0.928, 9.327, 9.199], [9.136, 8.435, 7.9], [7.269, 6.19, 4.667], [8.991, 5.478, 1.939], [0.854, 7.68, 1.226], [0.941, 1.647, 4.929], [2.81, 7.108, 4.289], [3.858, 4.606, 3.8], [5.934, 0.731, 6.31], [4.684, 8.658, 5.238], [3.321, 5.469, 8.399], [7.532, 8.887, 4.764], [6.714, 8.5, 7.652], [1.19, 0.153, 1.343], [4.141, 6.552, 0.693], [4.919, 4.303, 9.611], [7.105, 3.42, 6.004], [9.528, 7.456, 3.768], [8.215, 9.467, 0.311]], "Si": [[8.087, 2.255, 9.389], [4.296, 8.128, 1.083], [7.918, 7.438, 3.916], [4.846, 4.603, 7.965], [1.545, 8.937, 0.482], [3.511, 8.564, 4.134], [2.554, 5.504, 4.269], [3.964, 3.015, 3.313], [1.863, 0.399, 5.667], [9.401, 4.411, 7.706], [3.653, 5.225, 10.06], [1.716, 3.905, 1.998], [7.039, 9.017, 1.449], [9.73, 2.518, 5.204], [7.592, 6.183, 1.186], [0.578, 8.679, 7.737], [9.144, 3.869, 2.509], [6.444, 3.369, 1.42]]}}, "structure_relaxed_by_dft": {"cubic_cell_side_angstrom": 10.144, "positions_angstrom": {"Al": [[0.362, 6.659, 2.565], [4.432, 1.822, 6.202], [6.09, 9.098, 6.048], [9.549, 0.453, 1.158], [8.215, 0.21, 3.868], [1.515, 0.912, 3.036], [7.003, 5.106, 6.014], [7.297, 1.817, 6.488], [7.932, 9.455, 8.598], [1.849, 5.774, 7.353], [7.215, 6.705, 8.106]], "N": [[2.46, 2.531, 2.694], [7.381, 7.544, 2.243], [1.433, 5.257, 3.013], [5.881, 5.704, 7.336], [2.344, 9.821, 4.189]], "O": [[9.323, 1.66, 0.003], [2.128, 5.096, 5.787], [3.023, 0.923, 6.614], [3.143, 8.88, 0.255], [9.661, 0.624, 2.935], [4.499, 2.108, 4.52], [8.447, 5.645, 7.094], [8.524, 1.343, 5.232], [5.099, 2.966, 2.134], [0.738, 9.819, 6.572], [9.499, 3.639, 4.083], [0.603, 4.972, 8.257], [0.223, 3.367, 1.587], [7.115, 0.09, 2.512], [6.546, 4.997, 1.333], [1.508, 7.451, 7.39], [8.415, 3.704, 8.779], [6.733, 2.44, 0.108], [5.699, 8.801, 0.566], [2.497, 4.444, 0.653], [7.787, 1.136, 8.151], [4.543, 3.224, 7.227], [7.693, 6.66, 9.807], [9.724, 3.196, 6.645], [4.194, 8.471, 2.638], [7.801, 3.078, 2.317], [0.919, 9.298, 9.202], [9.134, 8.457, 7.874], [7.253, 6.184, 4.655], [8.998, 5.496, 1.953], [0.898, 7.696, 1.263], [0.972, 1.669, 4.935], [2.792, 7.104, 4.295], [3.862, 4.593, 3.823], [5.941, 0.727, 6.306], [4.674, 8.642, 5.234], [3.304, 5.466, 8.406], [7.532, 8.876, 4.767], [6.695, 8.487, 7.664], [1.194, 0.155, 1.33], [4.14, 6.565, 0.694], [4.933, 4.334, 9.607], [7.069, 3.404, 5.982], [9.54, 7.45, 3.795], [8.199, 9.481, 0.312]], "Si": [[8.086, 2.261, 9.389], [4.295, 8.137, 1.079], [7.931, 7.427, 3.926], [4.814, 4.604, 7.962], [1.562, 8.94, 0.48], [3.502, 8.547, 4.129], [2.562, 5.497, 4.286], [3.981, 3.013, 3.336], [1.867, 0.396, 5.666], [9.388, 4.426, 7.693], [3.659, 5.233, 10.058], [1.726, 3.898, 1.998], [7.032, 9.027, 1.46], [9.752, 2.518, 5.203], [7.602, 6.19, 1.199], [0.582, 8.684, 7.725], [9.168, 3.89, 2.514], [6.449, 3.375, 1.421]]}}, "run_times": ["a learned potential's quench at 7 K/ps in LAMMPS, 4 melts to a run, 4 runs (401 atoms): 5,057 to 5,451 s each on 4 vCPUs (AMD EPYC).", "a learned potential's quench of 6 small cells in LAMMPS (79 atoms): 292 s on 4 vCPUs (AMD EPYC).", "r²SCAN relaxation, 6 runs (79 to 82 atoms): 26 to 85 s each on 16 vCPUs (AMD EPYC).", "r²SCAN single point, 6 runs (79 to 82 atoms): 5 to 9 s each on 16 vCPUs (AMD EPYC, Intel Xeon).", "HSE06 single point, 6 runs (79 to 82 atoms): 13 to 28 s each on 16 vCPUs (AMD EPYC)."]}